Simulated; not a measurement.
{"property": "how strain changes a point defect's energies", "host": "wurtzite ZnO", "formula": "ZnO", "defect": "Ag on a site of Zn paired with an interstitial Zn", "symbol": "Ag_Zn–Zn_i", "method": "Plane-wave PAW DFT, in a supercell of 140 sites with one k-point away from Γ, Gaussian smearing of 0.01 eV and no symmetry, at 0 K and without vibrations, dispersion or spin–orbit coupling. Each charge starts from its own lowest site, structure and spin, which a search of many sites, rebonded shapes and random moves had found in r²SCAN and HSE06, without strain and with an older build. HSE06 relaxed the atoms to 0.005 eV/Å without strain, and to 0.01 at each strain of the series. DD-r²SCAN and r²SCAN each moved the atoms again, without strain. Each method has its own lattice and elastic constants, and its cutoff's middle is 510 eV in HSE06, 570 eV in DD-r²SCAN and 570 eV in r²SCAN. DD-r²SCAN is a dielectric-dependent global hybrid on r²SCAN, whose 23.1% of exact exchange is the inverse of r²SCAN's optical permittivity. Each relaxed cell was searched for lower electronic states. A strained one starts from the unstrained structure and magnetic order, so another form may come lower under strain. Dipoles come from the stress less the perfect supercell's, averaged over the defect's own symmetry. Charged formation energies have Kumagai and Oba's correction, with r²SCAN's static permittivity and its slope in the strain. Their dipoles take the band edge's own slope, in place of the program's estimated offset.", "known_error": "Against measurements, and as a share of their mean size, HSE06 missed the volumes of 12 dopants in Si, Ge, GaAs and diamond by 20% on average, the pressure shifts of 16 levels in Si, Ge, GaAs and InP by 19%, and the traceless dipoles of 6 defects in Si and diamond by 26%, with every clear sign right. Most of those levels' shifts are largely the band's own. No other host was checked, and so no oxide or nitride.", "definitions": "Strain and stress are positive in tension. The conventional cell's a lies along x and its b in the plane of x and y, and tensors are listed as xx, yy, zz, yz, xz and xy. The elastic dipole is minus the formation energy's slope in the strain, with the atoms' chemical potentials fixed. The relaxation volume is that energy's slope in the pressure, where 1 Å³ is 6.24 meV/GPa. It's the crystal's change of volume at a fixed number of sites. An atom's listed neighbours are only its nearest, and may leave out bonds that are over about a tenth longer. A charged defect's values depend on where its electrons go, and have the Fermi level tied to the valence band's top unless they name the conduction band. Where a strain splits either edge, dipoles and slopes take its mean, while the series takes the highest valence state and the lowest conduction one. Under biaxial strain the crystal is a film on the named plane with a free face, and under uniaxial stress a bar along the named direction with free sides, both by linear elasticity. Slopes are for the printed orientation under each equivalent plane or direction. The series takes at each sign the one that lowers the energy most, as if the defect could turn. The values hold only for the printed form and its copies under the host's symmetry. Any form on an unlike site or along an unlike bond (basal instead of along c, or the reverse) wasn't strained, though it can lie close in energy and have slopes of the other sign.", "notes": [], "host_crystal": {"space_group": "P6_3mc", "a_b_c_Å": {"HSE06": [3.249, 3.249, 5.221], "DD-r²SCAN": [3.226, 3.226, 5.176], "r²SCAN": [3.236, 3.236, 5.211]}, "volume_per_atom_Å3": {"HSE06": 11.94, "DD-r²SCAN": 11.66, "r²SCAN": 11.81}, "bulk_modulus_GPa": {"HSE06": 145, "DD-r²SCAN": 158, "r²SCAN": 150}, "elastic_constants_in_HSE06_GPa": {"C11": 213, "C12": 121, "C13": 105, "C33": 219, "C44": 43, "C66": 46}, "band_gap_eV": {"HSE06": 2.52, "DD-r²SCAN": 3.41, "r²SCAN": 1.26}, "gap_under_pressure_meV_per_GPa": {"HSE06": 16.1, "DD-r²SCAN": 15.4, "r²SCAN": 10.3}, "dipole_to_add_per_unit_charge_for_the_conduction_band_in_HSE06_eV": [1.6, 1.6, 3.6, 0.0, 0.0, 0.0]}, "states": [{"charge": 1, "net_spin_μB": 0, "structure_in_HSE06": {"point_group_within_0.1_Å": "m", "in_words": "One Ag lies between the sites, with 1 O at 2.12 Å, 2 O at 2.38 to 2.39 Å, 1 Zn at 2.41 Å and 4 Zn at 2.61 to 2.66 Å. One Zn lies between the sites, with 4 O at 1.89 to 2.06 Å, 1 Ag at 2.41 Å and 1 Zn at 2.61 Å. A site of Zn, which in the perfect crystal has 4 neighbours at a mean 1.98 Å, is empty, with 3 O at 2.05 to 2.19 Å and 1 O at 2.79 Å from its middle. The host's other largest moves are O by 0.80 Å, Zn by 0.34 Å, Zn by 0.30 Å and Zn by 0.30 Å.", "nearest_atoms_Å": ["Zn 0.00 -0.47 -1.06", "Ag 0.00 0.77 1.01", "O 0.00 -2.33 -0.76", "O 1.64 0.66 -0.72", "O -1.64 0.66 -0.72", "O 0.00 -0.33 -3.11", "O 0.00 -0.30 2.84", "Zn 0.00 -2.41 -2.80", "Zn 1.78 0.66 2.92", "Zn -1.78 0.66 2.92", "Zn 1.68 2.58 0.01", "Zn -1.68 2.58 0.01"]}, "Bader_charges_and_volumes_in_HSE06": "Ag +0.51 e and 16.2 Å³; Zn +1.25 e and 9.8 Å³; the perfect host's O -1.31 e and 13.4 Å³; the perfect host's Zn +1.31 e and 10.4 Å³", "elastic_dipole_eV": {"HSE06": [16.4, 17.0, 18.3, 0.2, 0.0, 0.0], "DD-r²SCAN": [17.2, 17.7, 19.1, 0.1, 0.0, 0.0], "r²SCAN": [16.9, 17.4, 19.0, 0.3, 0.0, 0.0]}, "relaxation_volume_Å3": {"HSE06": 19.1, "DD-r²SCAN": 18.2, "r²SCAN": 19.0}, "relaxation_volume_with_the_Fermi_level_at_the_conduction_band_Å3": {"HSE06": 21.7, "DD-r²SCAN": 20.7, "r²SCAN": 20.6}, "slopes_of_the_formation_energy": {"meV_per_%_of_biaxial_strain": {"(0 0 1)": {"HSE06": -158, "DD-r²SCAN": -152, "r²SCAN": -151}}, "meV_per_%_of_strain_under_uniaxial_stress": {"[1 0 0]": {"HSE06": -41, "DD-r²SCAN": -38, "r²SCAN": -36}, "[1 1 0], [0 1 0]": {"HSE06": -47, "DD-r²SCAN": -43, "r²SCAN": -42}}}}], "agreement_of_the_methods": "Each of the defect's volumes and slopes has 3 methods. Of the 5 that aren't close to zero, they agree on every sign, and their range is a median 5% of the largest size.", "series_in_HSE06": {"hydrostatic_pressure": {"volume_change_%": [-1.5, 0.0, 1.5], "pressure_GPa": [2.25, 0.0, -2.1], "band_gap_eV": [2.559, 2.524, 2.489], "charge_+1": {"change_in_formation_energy_meV": [262, 0, -254], "the_same_at_the_conduction_band_meV": [297, 0, -289], "mean_distance_from_Ag_to_its_1_nearest_O_Å": [2.113, 2.119, 2.126], "mean_distance_from_Zn_to_its_4_nearest_O_Å": [1.988, 1.996, 2.004]}}, "biaxial_strain_on_(0 0 1)": {"strain_%": [-2.0, -1.0, 0.0, 1.0, 2.0], "stress_GPa": [-4.88, -2.39, 0.0, 2.27, 4.43], "volume_change_per_unit_strain": 1.04, "band_gap_eV": [2.508, 2.519, 2.524, 2.523, 2.516], "rise_of_the_valence_top_beyond_its_mean_slope_meV": [2, 1, 0, 1, 3], "charge_+1": {"change_in_formation_energy_meV": [291, 152, 0, -164, -339], "the_same_at_the_conduction_band_meV": [275, 147, 0, -165, -347], "mean_distance_from_Ag_to_its_1_nearest_O_Å": [2.09, 2.103, 2.119, 2.136, 2.151], "mean_distance_from_Zn_to_its_4_nearest_O_Å": [1.979, 1.987, 1.996, 2.005, 2.013]}}, "uniaxial_stress_along_[1 0 0]_unless_another_is_named": {"strain_%": [-1.0, 0.0, 1.0], "stress_GPa": [-1.33, 0.0, 1.3], "volume_change_per_unit_strain": 0.29, "band_gap_eV": [2.506, 2.524, 2.507], "rise_of_the_valence_top_beyond_its_mean_slope_meV": [17, 0, 16], "charge_+1": {"direction": ["[1 0 0]", null, "[1 1 0]"], "change_in_formation_energy_meV": [55, 0, -32], "the_same_at_the_conduction_band_meV": [37, 0, -49], "mean_distance_from_Ag_to_its_1_nearest_O_Å": [2.116, 2.119, 2.124], "mean_distance_from_Zn_to_its_4_nearest_O_Å": [1.994, 1.996, 1.999]}}}, "run_times": ["HSE06 relaxation and search for lower states of the perfect supercell, in the DFT code (140 atoms): 24 s on one H200.", "HSE06 relaxation and search for lower states, in the DFT code (141 atoms): 33 s on one H100.", "HSE06 relaxations and searches for lower states under strain of the perfect supercell, in the DFT code (140 atoms): 40 s on one H100.", "HSE06 relaxations and searches for lower states under strain of the perfect supercell, in the DFT code, 3 runs (140 atoms): 40 to 72 s each on one H200.", "HSE06 relaxations and searches for lower states under strain, in the DFT code (141 atoms): 182 s on one H100.", "DD-r²SCAN relaxation and search for lower states of the perfect supercell, in the DFT code (140 atoms): 31 s on one H200.", "DD-r²SCAN relaxation and search for lower states, in the DFT code (141 atoms): 39 s on one H100.", "r²SCAN relaxation and search for lower states of the perfect supercell, in the DFT code (140 atoms): 112 s on 8 vCPUs (AMD EPYC).", "r²SCAN relaxation and search for lower states, in the DFT code (141 atoms): 206 s on 8 vCPUs (AMD EPYC 9755)."]}